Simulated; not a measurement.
{"formula": "FrAgPaS3", "space_group": "Cmcm", "property": "orbital make-up of the electronic states", "method": {"name": "r²SCAN+rVV10, with Löwdin's projections of the states", "program": "our DFT code", "known_error": "In our tests on 61 crystals, our DFT code and VASP agreed within 0.05 eV on a centre and 1 point on a share nine times in ten, but another choice of orbitals often changes a share by 10 to 60% of itself, and typically moves a centre by 0.1 eV, or by 0.3 for an early metal's d and 0.7 for a metal's p."}, "notes": ["Our DFT code projects the states on free atoms' orbitals, made orthogonal by Löwdin's method, and our own script averages over energy, so counts and shares are approximate.", "A shell's centre is the mean energy of the middle 80% of its filled states, over all its element's atoms, and its marks are the means around their 10% and 90% points. Its count includes its share of the bonds, so a formally empty shell has one too.", "Energies are from the valence-band top, and states are counted down to −12 eV, or −17 for Pa 6d and S 3p. A shell may have gaps between its marks, so its centre is a mean and needn't be a level. Weight in a distant band can pull a mark far out, and the centre too.", "In reality the 5f states of Pa are much changed by spin–orbit coupling and by correlation, which are left out, so their figures are only a rough guide.", "The shares of the highest filled and the lowest empty state are means over any states that are degenerate with them. Those within 0.3 eV can differ, since a flatter band nearby can outweigh that state.", "The rest of the states lies in shells that aren't named, such as most elements' outer s, or in no orbital, as between the atoms. Most metals' empty p shells aren't projected on, so their neighbours' counts and shares take in part of that weight.", "The d shell of Pa is wide enough to take in part of the neighbours' states, so its weight in the filled states can be too high.", "The remaining notes are on the crystal's structure and ground state.", "Nearly all the compounds of Fr from which the hull is built are copies of like elements' compounds, so a missing competing phase is likelier than usual.", "Few compounds of Pa have been made, so a missing competing phase is likelier than usual.", "A partly filled 5f shell has several states in r²SCAN, and a calculation can end in one that is up to 0.1 eV per atom above the lowest, with another gap and another ranking of the magnetic orders.", "r²SCAN puts the filled 5f levels of protactinium too high and the empty ones too low, so the real gap may be much wider than r²SCAN's.", "With spin–orbit coupling a gap in r²SCAN+rVV10 is usually too narrow, so it needn't be nearer the real one than the gap without.", "r²SCAN+rVV10 can choose the wrong magnetic order, or give one to a crystal that really has none."], "caution": "The crystal's structure or ground state is in some doubt; see the notes after the results.", "values": {"filled_shells": {"Ag 4d": {"electrons_per_atom": 9.7, "centre_eV": -5.05, "lower_mark_eV": -5.9, "upper_mark_eV": -2.7}, "Pa 6d": {"electrons_per_atom": 2.4, "centre_eV": null, "lower_mark_eV": null, "upper_mark_eV": -2.9}, "Pa 5f": {"electrons_per_atom": 1.9, "centre_eV": -1.18, "lower_mark_eV": -3.6, "upper_mark_eV": 0.0}, "S 3p": {"electrons_per_atom": 4.7, "centre_eV": -3.62, "lower_mark_eV": -5.7, "upper_mark_eV": -2.1}}, "shares_within_0.3_eV_of_the_valence_band_top_percent": {"Pa 5f": 98, "S 3p": 1, "Ag 4d": 1}, "shares_within_0.3_eV_of_the_conduction_band_bottom_percent": {"Pa 5f": 81, "Pa 6d": 8, "S 3p": 4, "the rest": 6}, "shares_of_the_highest_filled_state_percent": {"Pa 5f": 98, "S 3p": 1, "Ag 4d": 1}, "shares_of_the_lowest_empty_state_percent": {"Pa 5f": 77, "Pa 6d": 14, "S 3p": 3, "Ag 4d": 1, "the rest": 5}}, "structure": {"cell": {"a": 4.162, "b": 15.401, "c": 10.63}, "sites": [["Fr", "4c", 0, 0.2589, 0.25], ["Ag", "4c", 0, 0.5443, 0.25], ["Pa", "4a", 0, 0, 0], ["S", "4c", 0, 0.9469, 0.25], ["S", "8f", 0, 0.3842, 0.5393]], "relaxed_in": "r²SCAN+rVV10", "starting_structure": "a guess, made by putting other elements into another crystal's structure, with its cell estimated from like compounds, by learned potentials and a fit to DFT's volumes"}, "ground_state": {"method": "r²SCAN+rVV10", "program": "our DFT code", "energy_above_hull_meV_per_atom": 48, "magnetic_order": "antiferromagnetic"}, "notes_on_the_results": {"notes": ["Part of Pa 6d lies far down, among the s bands, which pull its lower mark down to −13.5 eV, and can pull its centre too, which comes out at −5.57 eV, so neither is given as a value.", "The remaining notes are on the crystal's structure and ground state.", "The ground state's moments on protactinium are the spins alone, without the orbital moments that spin–orbit coupling brings. The real moments on protactinium, and their order, may be quite different, or they may vanish.", "The ground state's band edges weren't searched for again with spin–orbit coupling, so its gap with that may be too wide."]}, "run_times": {"this_property": ["Our DFT code, r²SCAN+rVV10 single point with density of states (24 atoms, 48 k-points, 336-point k-mesh for the density of states, spin-polarised): 12 min on 16 vCPUs (Intel Xeon)."]}}